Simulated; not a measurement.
{"material": "P6₃/mmc LiO(11-20) on Ia-3 Dy₂O₃(110)", "family": "junctions of semiconductors and insulators", "design": {"substrate": "Dy2O3", "film": "LiO", "fit": 1}, "method": "One abrupt interface between two stoichiometric slabs in vacuum, at 0 K, with the film strained to the substrate. Indices are on the axes of each space group's standard setting. Each crystal was relaxed beforehand in r²SCAN+rVV10 in VASP. The learned potential PET-MAD ranked its faces and endings, and with D3 chose the arrangement, and but for magnetic metals and some other magnets set the film's thinning and inner displacements and each slab's far face, which DFT holds as they are. r²SCAN+rVV10 in our DFT code (PAW, 480 eV, dipole correction) relaxed up to 6 Å on each side of the interface, and the same atoms of each slab alone, for up to three pairs of endings. The values are those of the pair with the highest work of separation less the cost of its two cuts, which is the potential's less what the bare slabs gain in DFT. Band edges are those of the unstrained bulk crystals in HSE06, plus any spin–orbit shift from r²SCAN in VASP, lined up by the atoms' potentials in each slab's middle, and followed to the interface along any field there.", "check_against_measurements": {"summary": "The valence offsets were compared with published measurements on 103 pairs, whatever face was measured, and the conduction offsets on 40, many of them derived from measured gaps. They were 0.91 and 0.93 eV off (root mean square). Half of the valence offsets were within 0.38 eV, but 19 missed by over 1 eV, and the worst by 3.9 eV. Sorted afterwards, those with a face that is said to be made neutral by a partly filled plane, or with a warning of a field, did no better than predicting no change, and those with a gap of over 6 eV were about 1.2 eV off. The work and the dipole are unchecked. About a fifth of the library was added after this comparison: most of its magnets, ordered alloys and semimetals, every crystal of over 24 atoms, and those with Pr, Nd or a noble gas.", "properties": {"valence offset": {"bar": "missed, with a mean error in a change of 0.92 eV, against a bar of 0.35 and 1.76 for predicting no change", "least_change_taken_as_resolved": "0.95 eV"}, "conduction offset": {"bar": "missed, with a mean error in a change of 0.70 eV, against a bar of 0.35 and 1.42 for predicting no change", "least_change_taken_as_resolved": "0.95 eV"}}}, "known_limit": "Where our DFT code holds a lanthanide's 4f shell in the core, it uses pslibrary's PAW files with an added f projector. That projector was set by agreement with VASP, so a repeat in VASP isn't wholly independent.", "warnings": ["The 4f electrons of Dy are held in the core, as for a trivalent atom, by pslibrary's PAW files with an added f projector that was set by agreement with VASP.", "Only those faces of Dy₂O₃ that have small cells were tried, so it may have one of lower energy.", "Nothing tests how far the two crystals would react in time, or whether this interface could be grown. Other faces, endings or oxygen contents can give very different values."], "caution": "Some of these results are doubtful; see the notes after them.", "substrate": {"formula": "Dy2O3", "space_group": "Ia-3", "lattice_lengths_A": [10.57, 10.57, 10.57], "face": "(110)", "cells_in_the_ending": 1, "outer_planes_before_relaxing": "Dy₃O₃, DyO₃ at 0.4 Å, DyO₃ at 1.9 Å, Dy₃O₂ at 2.2 Å", "on_the_relaxed_bare_face": "each element's outermost atom lies at a depth of 0.0 Å for O and 0.0 Å for Dy", "hse06_gap_eV": 5.49, "r2scan_rvv10_gap_without_spin_orbit_coupling_eV": 4.43, "spin_orbit_coupling_included": true, "bare_ionisation_energy_eV": 5.86, "bare_electron_affinity_eV": 0.37}, "film": {"formula": "LiO", "space_group": "P6_3/mmc", "lattice_lengths_A": [3.1, 3.1, 7.562], "face": "(11-20)", "cells_in_the_ending": 1, "outer_planes_before_relaxing": "Li₄O₄, Li₄O₄ at 1.6 Å", "on_the_relaxed_bare_face": "each element's outermost atom lies at a depth of 0.0 Å for Li and 0.1 Å for O", "note": "The lattice lengths are the unstrained crystal's, and the bare levels the strained film's.", "hse06_gap_eV": 4.36, "r2scan_rvv10_gap_without_spin_orbit_coupling_eV": 2.72, "spin_orbit_coupling_included": false, "bare_ionisation_energy_eV": 6.07, "bare_electron_affinity_eV": 1.71}, "fit": "2 cells of LiO(11-20) on 1 of Dy₂O₃(110), with [1-10-1] along [1-1-1], in 79.0 Å² and 276 atoms; the film is strained by −1.2% and −1.6% in the plane and +0.6% along its normal", "values": {"valence_offset_eV": 0.05, "conduction_offset_eV": -1.08, "work_of_separation_J_per_m2": 1.59, "shortest_distance_across_A": 1.83, "interface_dipole_eV": 0.26, "alignment": "between types I and II, as the two valence edges are nearly level"}, "standard_errors": {"work_of_separation_J_per_m2": 0.02, "valence_offset_eV": 0.02, "conduction_offset_eV": 0.02, "interface_dipole_eV": 0.08, "shortest_distance_across_A": 0.01}, "definitions": {"valence_offset_eV": "The film's valence edge less the substrate's.", "conduction_offset_eV": "The film's conduction edge less the substrate's.", "work_of_separation_J_per_m2": "The energy to part the interface into two relaxed slabs, with the film still strained.", "shortest_distance_across_A": "The shortest distance between an atom of the substrate and one of the film.", "interface_dipole_eV": "How far joining raises the film's levels against the substrate's, from where a common vacuum level puts them.", "standard_errors": "Rough allowances for tied endings, a field in a slab, charge in r²SCAN's bands or a semimetal's gap on the k-mesh. They aren't statistical, and leave out the method's own error."}, "search": ["the learned potential PET-MAD, with D3's dispersion, relaxed 32 placings of 2 pairs of endings, and has a work of separation of 1.68 J/m² for this one", "Dy₂O₃ ends, before relaxing and in one cell of its face, in Dy₃O₃, DyO₃ at 0.4 Å, DyO₃ at 1.9 Å, Dy₃O₂ at 2.2 Å", "LiO ends, before relaxing and in one cell of its face, in Li₄O₄, Li₄O₄ at 1.6 Å", "the potential has no spin, and was given Y in place of Dy"], "other_endings": ["in the same DFT with Dy₂O₃ ending in DyO₃, Dy₃O₂ at 0.4 Å, O at 0.6 Å, Dy₃O₃ at 2.1 Å, which ranks 0.03 J/m² behind: valence offset +0.09 eV, conduction offset −1.04 eV, dipole +0.10 eV and work of separation 1.56 J/m², with a bare ionisation energy of 6.06 eV for Dy₂O₃ and Li–O nearest across (its joined cell's furthest atom, of Li, moved 1.32 Å; less sure, for a rearranged joined cell)", "another pair of endings ties with the first, in this ranking or in the potential's alone, so its values could have come first"], "bonding": "shortest distance across 1.83 Å (Li–O, the film's atom first); contacts within 1.17 times their covalent radii and 0.7 Å of both atoms' shortest: Li–O 7.6 per nm² at 1.83–1.96 Å, O–Dy 10.1 per nm² at 2.37–2.83 Å", "structure": {"cell_A": [[9.154, 0.0, 0.0], [-3.051, 8.63, 0.0], [0.0, 0.0, 48.0]], "symbols": "O Dy O O Dy Dy O O Dy O Dy O O O Dy Dy O O O Dy O Dy O O Dy Dy O O Dy O Dy O O O Dy Dy O O O Dy O Dy O O Dy Dy O O Dy O Dy O O O Dy Dy O O O Dy O Dy O O Dy Dy O O Dy O Dy O O O Dy Dy O O O Dy O Dy O O Dy Dy O O Dy O Dy O O O Dy Dy O O O Dy Li Li Li Li O O O O Li Li Li Li O O O O Li Li Li Li O O O O Li Li Li Li O O O O Li Li Li Li O O O O Li Li Li Li O O O O Li Li Li Li O O O O Li Li Li Li O O O O Li Li Li Li O O O O Li Li Li Li O O O O Li Li Li Li O O O O Li Li Li Li O O O O Li Li Li Li O O O O Li Li Li Li O O O O Li Li Li Li O O O O Li Li Li Li O O O O Li Li Li Li O O O O Li Li Li Li O O O O Li Li Li Li O O O O Li Li Li Li O O O O Li Li Li Li O O O O Li Li Li Li O O O O", "substrate_atoms": 100, "positions_from_the_learned_potential_A": [[0.85, 4.25, 6.68], [4.31, 0.21, 6.86], [3.82, 2.33, 6.74], [6.64, 5.92, 6.9], [1.54, 2.22, 7.04], [4.6, 6.52, 7.07], [2.44, 6.97, 6.94], [-0.66, 1.95, 7.25], [-1.24, 4.16, 7.22], [2.26, 0.02, 7.29], [1.72, 5.34, 8.39], [5.24, 7.82, 8.63], [5.24, 0.81, 8.69], [4.03, 5.22, 8.67], [4.4, 2.99, 8.78], [-1.71, 7.25, 8.7], [6.59, 3.38, 8.92], [2.08, 3.1, 8.96], [-0.47, 5.39, 8.92], [7.47, 1.25, 9.03], [-0.73, 8.53, 10.34], [4.37, 6.62, 10.46], [2.05, 6.43, 10.41], [-0.46, 2.31, 10.6], [-1.51, 4.32, 10.68], [1.52, 8.63, 10.69], [6.58, 6.33, 10.74], [4.05, 2.21, 10.91], [1.73, 2.02, 10.91], [6.84, 0.07, 11.0], [-1.33, 7.41, 12.3], [6.58, 3.23, 12.38], [4.05, 5.57, 12.39], [-0.47, 5.25, 12.47], [1.72, 5.67, 12.54], [7.82, 1.36, 12.54], [2.05, 3.46, 12.62], [0.85, 7.83, 12.7], [0.85, 0.8, 12.71], [4.38, 3.38, 12.78], [3.9, 8.62, 14.09], [7.43, 4.45, 14.17], [-2.32, 6.71, 14.18], [3.78, 1.84, 14.32], [4.58, 6.47, 14.41], [1.53, 2.16, 14.41], [-0.73, 2.48, 14.5], [2.32, 6.24, 14.64], [1.72, 8.49, 14.65], [5.25, 4.32, 14.73], [7.82, 0.94, 16.04], [2.2, 3.51, 16.12], [-0.85, 5.11, 16.13], [1.0, 0.86, 16.2], [-1.72, 7.27, 16.28], [4.38, 2.96, 16.28], [0.47, 7.7, 16.36], [5.11, 7.37, 16.44], [5.63, 1.09, 16.45], [1.33, 5.53, 16.52], [5.38, 4.23, 17.83], [1.33, 2.3, 17.91], [8.16, 2.11, 17.92], [2.58, 6.61, 18.06], [4.58, 0.0, 18.15], [-1.53, 4.32, 18.15], [3.53, 2.02, 18.24], [-2.05, 6.52, 18.38], [4.77, 6.33, 18.39], [0.73, 4.4, 18.47], [4.75, 3.05, 19.8], [0.47, 7.52, 19.88], [1.0, 1.33, 19.87], [5.63, 0.92, 19.9], [7.8, 1.35, 20.01], [1.75, 5.68, 20.02], [5.18, 7.79, 20.07], [6.95, 3.53, 20.21], [3.95, 5.14, 20.14], [-1.7, 7.77, 20.24], [0.78, 4.47, 21.81], [1.24, 8.62, 21.83], [3.71, 2.37, 21.61], [-2.18, 6.22, 21.96], [1.54, 2.27, 21.99], [4.65, 6.51, 21.85], [2.49, 6.8, 21.84], [8.46, 1.93, 22.1], [-1.4, 4.13, 22.12], [2.03, 0.14, 22.2], [1.89, 5.43, 23.53], [5.22, 7.62, 23.98], [5.53, 1.02, 23.17], [4.12, 5.01, 23.22], [4.48, 2.94, 23.65], [-1.57, 7.42, 23.75], [6.82, 3.4, 23.97], [2.21, 3.06, 24.06], [0.64, 7.27, 23.86], [7.46, 1.16, 23.87], [6.01, 5.46, 41.1], [2.96, 7.62, 41.09], [5.67, 8.23, 41.32], [6.34, 2.69, 41.32], [6.01, 0.9, 41.27], [-0.08, 1.39, 41.27], [1.15, 0.51, 41.27], [4.77, 1.77, 41.27], [-1.62, 7.61, 39.79], [7.54, 1.14, 39.78], [0.96, 1.55, 39.72], [4.96, 0.73, 39.72], [7.58, 3.14, 39.8], [4.44, 7.78, 39.8], [5.67, 6.9, 39.8], [6.35, 4.01, 39.81], [6.01, 5.46, 38.15], [2.96, 7.61, 38.14], [5.52, 8.0, 38.21], [6.5, 2.92, 38.21], [6.1, 1.03, 38.18], [-0.18, 1.26, 38.19], [1.06, 0.37, 38.18], [4.86, 1.92, 38.19], [-1.62, 7.62, 36.65], [7.54, 1.14, 36.65], [0.92, 1.5, 36.65], [5.0, 0.79, 36.65], [7.62, 3.19, 36.65], [4.4, 7.73, 36.65], [5.6, 6.8, 36.65], [6.42, 4.12, 36.65], [6.01, 5.46, 35.09], [2.96, 7.61, 35.09], [5.5, 7.97, 35.09], [6.52, 2.94, 35.09], [6.1, 1.03, 35.09], [-0.18, 1.25, 35.09], [1.02, 0.32, 35.09], [4.9, 1.96, 35.09], [-1.62, 7.62, 33.53], [7.54, 1.14, 33.53], [0.92, 1.5, 33.53], [5.0, 0.79, 33.53], [7.62, 3.19, 33.53], [4.4, 7.73, 33.53], [5.6, 6.8, 33.53], [6.42, 4.12, 33.53], [6.01, 5.46, 31.97], [2.96, 7.61, 31.97], [5.5, 7.97, 31.97], [6.52, 2.94, 31.97], [6.1, 1.03, 31.97], [-0.18, 1.25, 31.97], [1.02, 0.32, 31.97], [4.9, 1.96, 31.97], [-1.62, 7.62, 30.41], [7.54, 1.14, 30.41], [0.92, 1.5, 30.41], [5.0, 0.79, 30.41], [7.62, 3.19, 30.41], [4.4, 7.73, 30.41], [5.6, 6.8, 30.41], [6.42, 4.12, 30.41], [6.04, 5.44, 28.86], [2.97, 7.61, 28.9], [5.52, 7.98, 28.87], [6.5, 2.92, 28.91], [6.1, 1.04, 28.88], [-0.18, 1.24, 28.86], [1.05, 0.34, 28.85], [4.86, 1.93, 28.89], [-1.59, 7.57, 27.31], [7.48, 1.2, 27.38], [0.92, 1.49, 27.31], [4.95, 0.8, 27.35], [7.66, 3.18, 27.33], [4.38, 7.77, 27.31], [5.62, 6.89, 27.3], [6.41, 4.05, 27.42], [2.92, 1.2, 25.82], [-0.05, 3.31, 25.83], [5.6, 8.03, 25.83], [6.44, 3.23, 25.78], [6.12, 1.11, 25.89], [-0.11, 1.27, 25.71], [1.11, 0.38, 25.64], [4.88, 1.96, 25.82], [2.96, 1.14, 41.1], [-0.09, 3.3, 41.09], [2.62, 3.92, 41.32], [0.24, 7.0, 41.32], [-0.1, 5.21, 41.27], [2.97, 5.71, 41.27], [4.21, 4.83, 41.27], [-1.34, 6.09, 41.27], [4.49, 3.3, 39.79], [1.44, 5.46, 39.78], [4.01, 5.87, 39.72], [-1.14, 5.05, 39.72], [1.48, 7.45, 39.8], [1.39, 3.47, 39.8], [2.62, 2.59, 39.8], [0.25, 8.33, 39.81], [2.96, 1.14, 38.15], [-0.09, 3.3, 38.14], [2.47, 3.68, 38.21], [0.4, 7.23, 38.21], [-0.0, 5.34, 38.18], [2.87, 5.58, 38.19], [4.11, 4.68, 38.18], [-1.24, 6.23, 38.19], [4.48, 3.3, 36.65], [1.43, 5.46, 36.65], [3.97, 5.82, 36.65], [-1.11, 5.1, 36.65], [1.52, 7.5, 36.65], [1.35, 3.41, 36.65], [2.55, 2.48, 36.65], [0.32, 8.43, 36.65], [2.96, 1.14, 35.09], [-0.09, 3.3, 35.09], [2.45, 3.66, 35.09], [0.42, 7.26, 35.09], [-0.0, 5.35, 35.09], [2.87, 5.57, 35.09], [4.08, 4.64, 35.09], [-1.21, 6.28, 35.09], [4.48, 3.3, 33.53], [1.43, 5.46, 33.53], [3.97, 5.82, 33.53], [-1.11, 5.1, 33.53], [1.52, 7.5, 33.53], [1.35, 3.41, 33.53], [2.55, 2.48, 33.53], [0.32, 8.43, 33.53], [2.96, 1.14, 31.97], [-0.09, 3.3, 31.97], [2.45, 3.66, 31.97], [0.42, 7.26, 31.97], [-0.0, 5.35, 31.97], [2.87, 5.57, 31.97], [4.08, 4.64, 31.97], [-1.21, 6.28, 31.97], [4.48, 3.3, 30.41], [1.43, 5.46, 30.41], [3.97, 5.82, 30.41], [-1.11, 5.1, 30.41], [1.52, 7.5, 30.41], [1.35, 3.41, 30.41], [2.55, 2.48, 30.41], [0.32, 8.43, 30.41], [2.93, 1.16, 28.9], [-0.12, 3.32, 28.86], [2.45, 3.67, 28.87], [0.42, 7.26, 28.85], [0.01, 5.36, 28.83], [2.86, 5.56, 28.85], [4.1, 4.66, 28.89], [-1.22, 6.26, 28.84], [4.49, 3.31, 27.38], [1.42, 5.44, 27.31], [4.08, 5.81, 27.34], [-1.2, 5.09, 27.23], [1.52, 7.51, 27.25], [1.34, 3.38, 27.3], [2.57, 2.48, 27.32], [0.28, 8.38, 27.22], [4.82, 5.84, 24.7], [2.95, 7.7, 25.94], [2.48, 3.66, 25.79], [0.47, 7.08, 25.69], [0.06, 5.24, 25.68], [2.91, 5.6, 25.74], [4.07, 4.62, 25.9], [-1.17, 6.13, 25.68]], "relaxed_positions_A": [[0.85, 4.25, 6.68], [4.31, 0.21, 6.86], [3.82, 2.33, 6.74], [6.64, 5.92, 6.9], [1.54, 2.22, 7.04], [4.6, 6.52, 7.07], [2.44, 6.97, 6.94], [-0.66, 1.95, 7.25], [-1.24, 4.16, 7.22], [2.26, 0.02, 7.29], [1.72, 5.34, 8.39], [5.24, 7.82, 8.63], [5.24, 0.81, 8.69], [4.03, 5.22, 8.67], [4.4, 2.99, 8.78], [-1.71, 7.25, 8.7], [6.59, 3.38, 8.92], [2.08, 3.1, 8.96], [-0.47, 5.39, 8.92], [7.47, 1.25, 9.03], [-0.73, 8.53, 10.34], [4.37, 6.62, 10.46], [2.05, 6.43, 10.41], [-0.46, 2.31, 10.6], [-1.51, 4.32, 10.68], [1.52, 8.63, 10.69], [6.58, 6.33, 10.74], [4.05, 2.21, 10.91], [1.73, 2.02, 10.91], [6.84, 0.07, 11.0], [-1.33, 7.41, 12.3], [6.58, 3.23, 12.38], [4.05, 5.57, 12.39], [-0.47, 5.25, 12.47], [1.72, 5.67, 12.54], [7.82, 1.36, 12.54], [2.05, 3.46, 12.62], [0.85, 7.83, 12.7], [0.85, 0.8, 12.71], [4.38, 3.38, 12.78], [3.9, 8.62, 14.09], [7.43, 4.45, 14.17], [-2.32, 6.71, 14.18], [3.78, 1.84, 14.32], [4.58, 6.47, 14.41], [1.53, 2.16, 14.41], [-0.73, 2.48, 14.5], [2.32, 6.24, 14.64], [1.72, 8.49, 14.65], [5.25, 4.32, 14.73], [7.82, 0.94, 16.04], [2.2, 3.51, 16.12], [-0.85, 5.11, 16.13], [1.0, 0.86, 16.2], [-1.72, 7.27, 16.28], [4.38, 2.96, 16.28], [0.47, 7.7, 16.36], [5.11, 7.37, 16.44], [5.63, 1.09, 16.45], [1.33, 5.53, 16.52], [5.38, 4.23, 17.83], [1.33, 2.3, 17.91], [8.16, 2.11, 17.92], [2.58, 6.61, 18.06], [4.58, 0.0, 18.15], [-1.53, 4.32, 18.15], [3.53, 2.02, 18.24], [-2.05, 6.52, 18.38], [4.77, 6.33, 18.39], [0.73, 4.4, 18.47], [4.75, 3.05, 19.78], [0.47, 7.52, 19.87], [1.0, 1.33, 19.87], [5.63, 0.92, 19.91], [7.8, 1.35, 20.0], [1.75, 5.69, 20.01], [5.18, 7.8, 20.05], [6.95, 3.53, 20.21], [3.95, 5.14, 20.15], [-1.7, 7.77, 20.23], [0.78, 4.47, 21.79], [1.24, 8.64, 21.81], [3.72, 2.37, 21.61], [-2.17, 6.23, 21.95], [1.55, 2.27, 21.95], [4.64, 6.53, 21.83], [2.48, 6.81, 21.83], [8.45, 1.94, 22.08], [-1.4, 4.14, 22.11], [2.02, 0.15, 22.19], [1.88, 5.44, 23.49], [5.21, 7.63, 23.96], [5.55, 1.03, 23.15], [4.09, 5.01, 23.19], [4.47, 2.94, 23.64], [-1.58, 7.43, 23.73], [6.82, 3.4, 23.96], [2.21, 3.02, 24.05], [0.64, 7.28, 23.83], [7.47, 1.18, 23.85], [6.02, 5.46, 41.12], [2.96, 7.61, 41.11], [5.68, 8.23, 41.34], [6.35, 2.69, 41.34], [6.01, 0.9, 41.29], [-0.08, 1.39, 41.29], [1.16, 0.51, 41.29], [4.77, 1.77, 41.29], [-1.61, 7.61, 39.81], [7.54, 1.14, 39.8], [0.97, 1.55, 39.74], [4.96, 0.73, 39.74], [7.59, 3.14, 39.82], [4.44, 7.78, 39.83], [5.67, 6.9, 39.83], [6.35, 4.01, 39.83], [6.02, 5.45, 38.18], [2.97, 7.61, 38.16], [5.53, 8.0, 38.23], [6.5, 2.91, 38.23], [6.1, 1.03, 38.21], [-0.18, 1.26, 38.21], [1.06, 0.37, 38.21], [4.86, 1.92, 38.21], [-1.62, 7.61, 36.67], [7.54, 1.14, 36.67], [0.93, 1.5, 36.67], [5.0, 0.79, 36.67], [7.63, 3.19, 36.67], [4.4, 7.72, 36.67], [5.6, 6.8, 36.67], [6.42, 4.12, 36.67], [6.01, 5.46, 35.11], [2.96, 7.61, 35.11], [5.5, 7.97, 35.11], [6.53, 2.94, 35.11], [6.1, 1.03, 35.11], [-0.18, 1.25, 35.11], [1.03, 0.32, 35.11], [4.9, 1.96, 35.11], [-1.62, 7.61, 33.55], [7.54, 1.14, 33.55], [0.93, 1.5, 33.55], [5.0, 0.79, 33.55], [7.63, 3.19, 33.55], [4.4, 7.72, 33.55], [5.6, 6.8, 33.55], [6.42, 4.12, 33.55], [6.01, 5.46, 31.99], [2.96, 7.61, 31.99], [5.5, 7.97, 31.99], [6.53, 2.94, 31.99], [6.1, 1.03, 31.99], [-0.18, 1.25, 31.99], [1.03, 0.32, 31.99], [4.9, 1.96, 31.99], [-1.62, 7.61, 30.43], [7.54, 1.14, 30.43], [0.93, 1.5, 30.43], [5.0, 0.79, 30.43], [7.63, 3.19, 30.43], [4.4, 7.72, 30.44], [5.6, 6.8, 30.43], [6.42, 4.12, 30.44], [6.05, 5.44, 28.86], [2.98, 7.61, 28.88], [5.52, 7.98, 28.87], [6.51, 2.92, 28.91], [6.1, 1.04, 28.89], [-0.18, 1.24, 28.88], [1.05, 0.34, 28.87], [4.86, 1.92, 28.9], [-1.59, 7.56, 27.28], [7.5, 1.2, 27.36], [0.92, 1.48, 27.31], [4.95, 0.81, 27.34], [7.67, 3.19, 27.33], [4.38, 7.77, 27.3], [5.61, 6.88, 27.3], [6.42, 4.05, 27.43], [2.9, 1.2, 25.79], [-0.04, 3.3, 25.81], [5.58, 8.01, 25.81], [6.44, 3.24, 25.78], [6.13, 1.12, 25.87], [-0.12, 1.25, 25.72], [1.1, 0.35, 25.64], [4.89, 1.97, 25.8], [2.96, 1.14, 41.12], [-0.09, 3.3, 41.11], [2.63, 3.92, 41.34], [0.24, 7.0, 41.34], [-0.09, 5.21, 41.29], [2.97, 5.71, 41.29], [4.21, 4.83, 41.29], [-1.33, 6.09, 41.29], [4.49, 3.3, 39.81], [1.44, 5.46, 39.8], [4.02, 5.87, 39.74], [-1.14, 5.05, 39.74], [1.48, 7.45, 39.82], [1.39, 3.47, 39.83], [2.62, 2.59, 39.83], [0.25, 8.33, 39.83], [2.96, 1.14, 38.18], [-0.09, 3.3, 38.16], [2.47, 3.68, 38.23], [0.4, 7.23, 38.23], [-0.0, 5.34, 38.21], [2.87, 5.58, 38.21], [4.11, 4.68, 38.21], [-1.24, 6.23, 38.21], [4.49, 3.3, 36.67], [1.44, 5.46, 36.67], [3.98, 5.81, 36.67], [-1.1, 5.1, 36.67], [1.52, 7.5, 36.67], [1.35, 3.41, 36.67], [2.55, 2.48, 36.67], [0.32, 8.43, 36.67], [2.96, 1.14, 35.11], [-0.09, 3.3, 35.11], [2.45, 3.66, 35.11], [0.42, 7.26, 35.11], [-0.0, 5.35, 35.11], [2.87, 5.57, 35.11], [4.08, 4.64, 35.11], [-1.2, 6.28, 35.11], [4.49, 3.3, 33.55], [1.44, 5.46, 33.55], [3.98, 5.81, 33.55], [-1.1, 5.1, 33.55], [1.52, 7.5, 33.55], [1.35, 3.41, 33.55], [2.55, 2.48, 33.55], [0.32, 8.43, 33.55], [2.96, 1.14, 31.99], [-0.09, 3.3, 31.99], [2.45, 3.66, 31.99], [0.42, 7.26, 31.99], [-0.0, 5.35, 31.99], [2.87, 5.57, 31.99], [4.08, 4.64, 31.99], [-1.2, 6.28, 31.99], [4.49, 3.3, 30.43], [1.44, 5.46, 30.43], [3.98, 5.81, 30.43], [-1.1, 5.1, 30.43], [1.52, 7.5, 30.43], [1.35, 3.41, 30.44], [2.55, 2.48, 30.43], [0.32, 8.43, 30.44], [2.94, 1.14, 28.89], [-0.11, 3.32, 28.86], [2.45, 3.66, 28.87], [0.43, 7.26, 28.85], [0.01, 5.37, 28.84], [2.86, 5.55, 28.85], [4.1, 4.66, 28.9], [-1.22, 6.26, 28.84], [4.5, 3.3, 27.37], [1.44, 5.44, 27.29], [4.08, 5.8, 27.32], [-1.18, 5.1, 27.22], [1.53, 7.51, 27.25], [1.35, 3.38, 27.29], [2.57, 2.47, 27.31], [0.29, 8.38, 27.21], [4.77, 5.85, 24.67], [2.96, 7.72, 25.91], [2.47, 3.66, 25.78], [0.48, 7.09, 25.67], [0.09, 5.24, 25.67], [2.93, 5.59, 25.71], [4.08, 4.6, 25.88], [-1.14, 6.13, 25.66]], "largest_force_eV_per_A": 0.013}, "notes_on_the_results": {"warnings": ["The joined cell has rearranged, moving an atom of O in Dy₂O₃ by 2.2 Å and an atom of Li in LiO by 1.7 Å, and another search could end elsewhere.", "The crystals have begun to react or mix, and the values include that. These atoms have lost at least half of their shortest bonds to their own crystal, and are bonded to the other: 1 Li of LiO (from O to O)."]}, "run_times": ["structure search with the learned potential PET-MAD and D3 (276 atoms): 687 s on 16 vCPUs (AMD EPYC).", "r²SCAN+rVV10 potentials and edges of a bulk crystal in our DFT code, 2 runs (8 to 40 atoms): 4 to 9 s each on 16 vCPUs (AMD EPYC).", "HSE06 band edges of a bulk crystal in our DFT code (40 atoms): 116 s on 60 vCPUs (AMD EPYC).", "HSE06 band edges of a bulk crystal in our DFT code (8 atoms): 3 s on 16 vCPUs (AMD EPYC).", "r²SCAN+rVV10 relaxation of a slab in our DFT code, 5 runs (100 to 276 atoms): 75 to 562 s each on 16 vCPUs (Intel Xeon).", "r²SCAN+rVV10 single point of a slab in our DFT code, 2 runs (276 atoms): 265 to 357 s each on 60 vCPUs (Intel Xeon).", "r²SCAN+rVV10 single point of a slab in our DFT code, 3 runs (100 to 176 atoms): 120 to 205 s each on 16 vCPUs (Intel Xeon)."]}